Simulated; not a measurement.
{"formula": "YOs3O9", "space_group": "P2_1/m", "property": "magnetic ordering temperature, exchange couplings and magnons", "method": {"name": "r²SCAN linear response, with a classical Monte Carlo", "program": "The DFT code and UppASD 6.0.2"}, "notes": ["The spins are turned slightly, with all the electrons free to relax, and the energy is mapped on E = −Σ J e·e over pairs of unit vectors, so a positive J favours parallel spins.", "The Curie–Weiss temperature is much rougher than an ordering temperature, and can have the wrong sign where couplings compete.", "A coupling's neighbours are the number of such pairs that an atom of its first site has, on average.", "An element's sites are numbered as they come in the structure.", "The values leave out spin–orbit coupling.", "The remaining notes are on the crystal's structure and ground state.", "A non-collinear magnetic order, of which none was calculated, may be lower.", "The ground state's band edges weren't searched for again with spin–orbit coupling, so its gap with that may be too wide. The ground state's two gaps alone don't show whether spin–orbit coupling has inverted the bands.", "With spin–orbit coupling a gap in r²SCAN is usually too narrow, unless the bands are inverted, so it needn't be nearer the real one than the gap without.", "The magnetic orders were compared without spin–orbit coupling, which is strong on Os, and can change which is lowest.", "r²SCAN can choose the wrong magnetic order, or give one to a crystal that really has none."], "caution": "Some of these results are doubtful; see the notes after them.", "values": {"neel_temperature_K": 454, "mean_field_temperature_K": 907, "curie_weiss_temperature_K": -541, "model_keeps_the_order": true, "magnon_bandwidth_meV": 415, "fastest_magnon_speed_km_per_s": 57, "slowest_magnon_speed_km_per_s": 18, "mean_spins_with_what_they_induce_μB": {"Os1": 1.41, "Os2": 2.21}, "chief_couplings": [{"pair": "Os2–Os2", "distance_Å": 3.16, "neighbours": 1, "spins": "opposed", "J_meV": -14.6}, {"pair": "Os2–Os2", "distance_Å": 3.6, "neighbours": 1, "spins": "opposed", "J_meV": -40.3}, {"pair": "Os2–Os2", "distance_Å": 3.73, "neighbours": 1, "spins": "opposed", "J_meV": -5.7}, {"pair": "Os2–Os2", "distance_Å": 7.17, "neighbours": 1, "spins": "parallel", "J_meV": 35.6}, {"pair": "Os1–Os2", "distance_Å": 3.58, "neighbours": 2, "spins": "opposed", "J_meV": -84.8}, {"pair": "Os1–Os2", "distance_Å": 3.58, "neighbours": 2, "spins": "opposed", "J_meV": -12.1}, {"pair": "Os1–Os2", "distance_Å": 5.1, "neighbours": 2, "spins": "parallel", "J_meV": -9.3}, {"pair": "Os1–Os2", "distance_Å": 5.1, "neighbours": 2, "spins": "parallel", "J_meV": 3.3}, {"pair": "Os1–Os1", "distance_Å": 3.66, "neighbours": 2, "spins": "opposed", "J_meV": -43.4}, {"pair": "Os1–Os1", "distance_Å": 7.32, "neighbours": 2, "spins": "parallel", "J_meV": 11.2}]}, "structure": {"cell": {"a": 5.197, "b": 7.324, "c": 8.057, "beta": 94.22}, "sites": [["Y", "2e", 0.0337, 0.25, 0.4294], ["Os", "2a", 0, 0, 0], ["Os", "4f", 0.464, 0.0045, 0.6933], ["O", "2e", 0.097, 0.25, 0.9863], ["O", "2e", 0.3323, 0.25, 0.6625], ["O", "2e", 0.4136, 0.25, 0.3068], ["O", "4f", 0.1505, 0.5632, 0.7883], ["O", "4f", 0.259, 0.5415, 0.4707], ["O", "4f", 0.314, 0.5524, 0.1229]], "relaxed_in": "r²SCAN", "starting_structure": "a guess, made by putting other elements into another crystal's structure, and relaxing or resizing it with learned potentials"}, "ground_state": {"method": "r²SCAN", "program": "dft", "energy_above_hull_meV_per_atom": 0, "magnetic_order": "antiferromagnetic"}, "notes_on_the_results": {"notes": ["In this calculation it is an insulator, with a gap of 0.40 eV. That is judged on a k-mesh, between whose points so narrow a gap may close. The moments on O4 (0.10 μB) and O6 (0.18 μB) count as induced, and not as spins. Induced moments are by Hirshfeld's partitioning.", "All of one atom's couplings add up to: Os1 +291, Os2 +194 meV. In such a sum each counts as positive where it favours this order. The model fades them out between 7 and 14 Å, and each sum is of the faded ones, though the chief couplings are given whole. In the model, parallel spins lie 199 meV per spin above this order, with the structure held.", "In the model this order is stable against every small turn, so no spiral, canting or other order lies lower.", "The magnons are from linear spin-wave theory without anisotropy. The highest magnons lie above this calculation's gap of about 0.40 eV, though the theory assumes that they lie far below the electrons' own excitations. So their bandwidth may be far too high.", "The response is on a k-mesh of 70 points, with a smearing of 0.05 eV.", "Moments on 4d and 5d elements, here Os, often shrink when they're turned far, which this model leaves out.", "With the same couplings, quantum spins that all had one S would have mean-field and Curie–Weiss temperatures (S + 1)/S times as large as these classical ones. But the model's moments differ in size, and if the real spins do too, no such factor holds.", "The remaining notes are on the crystal's structure and ground state.", "Without a U, the gap in r²SCAN of a compound with moments on an open d shell can be several times too narrow."]}, "run_times": {"this_property": ["r²SCAN single point (52 atoms, 24 k-points, spin-polarised, light settings): 40 s on 16 vCPUs (Intel Xeon).", "r²SCAN single point with exchange couplings (52 atoms, 70 k-points, spin-polarised): 24 min on 16 vCPUs (Intel Xeon).", "UppASD, classical Heisenberg Monte Carlo temperature scan with the model's ground state and spin waves (12 spins and 1,356 couplings per cell, supercells of some thousands of spins): 3.8 min on 2 vCPUs (AMD EPYC).", "Together these used 6.8 vCPU-hours."]}}